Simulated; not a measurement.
{"material": "amorphous Si₉₀Al₁₀ oxynitride with 35% N", "family": "silicate, aluminate and oxynitride glasses", "design": {"Al": 10, "Mg": 0, "Sr": 0, "La": 0, "Y": 0, "Sc": 0, "Ta": 0, "Ti": 0, "nitrogen": 35}, "nominal_atomic_percent": {"Si": 33.84, "Al": 3.76, "O": 40.56, "N": 21.84}, "method": "One small cell of this glass, which a learned potential quenched from the melt. r²SCAN in the DFT code relaxed the atoms without spin, in a cell whose volume the potential had set, and HSE06 was run on the result. A gap lies between a cell's highest filled and lowest empty levels at Γ, so tail and defect states count. The formation energy is from the elements' crystals and O₂ and N₂ molecules, with no correction. The quench is many orders of magnitude faster than any real melt's, and the glass has no hydrogen or pores, so a deposited film may be denser or lighter. This composition may crystallise, unmix or lose nitrogen when it is really melted.", "check_against_measurements": "None of these values has been checked against measurements.", "atoms_in_the_cell": {"Al": 3, "N": 17, "O": 31, "Si": 26}, "shows_crystalline_order": false, "formation_energy_ev_per_atom": -2.13, "r2scan_gap_ev": 3.176, "hse06_gap_ev": 4.172, "relaxation": {"converged": true, "steps": 11, "energy_change_ev": -0.163, "largest_force_left_ev_per_angstrom": 0.022}, "structure_from_the_learned_potential": {"cubic_cell_side_angstrom": 9.925, "positions_angstrom": {"Al": [[5.46, 0.004, 7.545], [9.606, 6.71, 1.604], [4.935, 3.561, 9.055]], "N": [[4.043, 5.889, 5.999], [2.019, 9.494, 5.962], [1.555, 2.006, 4.88], [1.682, 9.808, 3.11], [5.712, 4.679, 0.418], [5.088, 9.371, 9.2], [7.115, 0.017, 6.752], [0.556, 1.04, 1.292], [0.319, 8.214, 0.759], [7.953, 3.347, 5.428], [8.541, 5.476, 0.767], [2.913, 9.54, 0.499], [3.268, 7.735, 7.934], [2.078, 4.935, 4.195], [5.703, 3.823, 7.273], [6.682, 8.916, 3.933], [6.186, 6.416, 2.189]], "O": [[0.71, 8.469, 8.056], [8.353, 7.463, 8.678], [5.903, 6.68, 7.949], [8.668, 7.189, 3.023], [9.551, 2.23, 3.216], [3.553, 5.156, 2.027], [4.744, 2.012, 9.868], [5.198, 8.44, 6.248], [4.633, 1.231, 6.675], [4.061, 7.036, 0.44], [7.267, 3.846, 2.643], [1.679, 4.136, 6.653], [7.585, 7.304, 6.072], [3.25, 3.893, 8.725], [3.043, 7.671, 4.144], [8.77, 0.102, 8.955], [2.212, 2.864, 2.55], [9.598, 0.792, 6.509], [5.944, 1.813, 4.089], [8.043, 5.088, 7.56], [5.156, 0.312, 1.954], [8.8, 2.927, 0.728], [5.713, 4.493, 4.536], [7.644, 0.879, 2.119], [0.657, 4.006, 9.089], [0.878, 5.019, 1.632], [3.955, 0.369, 4.309], [3.822, 3.156, 5.291], [7.922, 2.375, 7.929], [1.73, 1.849, 7.672], [1.538, 6.877, 6.068]], "Si": [[4.542, 1.585, 5.144], [4.784, 5.857, 1.233], [6.947, 3.486, 4.186], [3.739, 8.344, 9.482], [6.359, 0.483, 2.985], [6.8, 8.693, 5.697], [4.896, 4.416, 5.939], [1.852, 3.437, 8.127], [2.082, 3.555, 5.218], [4.47, 0.537, 0.465], [7.109, 7.489, 3.053], [8.36, 0.858, 7.541], [4.6, 7.094, 7.075], [2.655, 6.333, 5.02], [9.029, 1.688, 1.754], [9.674, 4.265, 0.469], [7.519, 6.601, 7.599], [1.231, 1.074, 6.289], [2.203, 4.482, 2.542], [9.477, 8.559, 9.157], [7.057, 4.965, 1.426], [1.394, 9.518, 1.375], [7.434, 3.643, 6.984], [1.18, 1.612, 3.101], [1.86, 8.157, 7.02], [2.66, 9.262, 4.366]]}}, "structure_relaxed_by_dft": {"cubic_cell_side_angstrom": 9.925, "positions_angstrom": {"Al": [[5.442, 9.911, 7.538], [9.619, 6.71, 1.567], [4.941, 3.531, 9.043]], "N": [[4.022, 5.867, 5.992], [1.962, 9.458, 5.963], [1.553, 1.989, 4.878], [1.637, 9.799, 3.092], [5.709, 4.689, 0.409], [5.097, 9.341, 9.202], [7.116, 0.001, 6.773], [0.567, 1.092, 1.293], [0.289, 8.244, 0.753], [8.082, 3.49, 5.482], [8.568, 5.505, 0.679], [2.909, 9.542, 0.493], [3.248, 7.742, 7.916], [2.062, 4.906, 4.187], [5.725, 3.811, 7.261], [6.715, 8.888, 3.94], [6.202, 6.458, 2.126]], "O": [[0.646, 8.428, 8.029], [8.26, 7.524, 8.704], [5.866, 6.627, 7.938], [8.67, 7.155, 2.995], [9.549, 2.244, 3.224], [3.564, 5.146, 2.046], [4.809, 1.986, 9.874], [5.207, 8.423, 6.257], [4.613, 1.216, 6.672], [4.017, 7.023, 0.43], [7.379, 4.035, 2.668], [1.736, 4.109, 6.661], [7.567, 7.269, 6.082], [3.246, 3.864, 8.773], [2.981, 7.644, 4.15], [8.791, 0.131, 8.948], [2.212, 2.844, 2.523], [9.578, 0.823, 6.484], [5.932, 1.689, 4.148], [8.043, 5.099, 7.657], [5.173, 0.253, 1.956], [8.745, 2.954, 0.762], [5.782, 4.598, 4.553], [7.639, 0.89, 2.14], [0.656, 3.942, 9.087], [0.874, 5.012, 1.63], [3.902, 0.321, 4.326], [3.868, 3.15, 5.253], [7.912, 2.377, 7.936], [1.741, 1.816, 7.678], [1.497, 6.832, 6.082]], "Si": [[4.557, 1.54, 5.129], [4.767, 5.86, 1.218], [7.161, 3.82, 4.229], [3.726, 8.348, 9.467], [6.346, 0.487, 3.025], [6.818, 8.677, 5.707], [4.914, 4.404, 5.922], [1.872, 3.396, 8.135], [2.103, 3.522, 5.213], [4.502, 0.514, 0.463], [7.126, 7.497, 3.027], [8.365, 0.863, 7.533], [4.578, 7.078, 7.066], [2.616, 6.302, 5.037], [9.021, 1.703, 1.767], [9.671, 4.243, 0.449], [7.489, 6.603, 7.63], [1.226, 1.061, 6.294], [2.204, 4.454, 2.527], [9.437, 8.57, 9.156], [7.081, 5.037, 1.358], [1.374, 9.551, 1.351], [7.459, 3.673, 7.021], [1.164, 1.602, 3.085], [1.816, 8.122, 7.021], [2.594, 9.246, 4.365]]}}, "run_times": ["a learned potential's quench at 7 K/ps in LAMMPS, 4 melts to a run, 4 runs (399 atoms): 4,782 to 5,198 s each on 4 vCPUs (AMD EPYC).", "a learned potential's quench of 6 small cells in LAMMPS (80 atoms): 205 s on 4 vCPUs (AMD EPYC).", "r²SCAN relaxation, 6 runs (77 to 80 atoms): 11 to 76 s each on 16 vCPUs (AMD EPYC, Intel Xeon).", "r²SCAN single point, 6 runs (77 to 80 atoms): 7 to 11 s each on 16 vCPUs (Intel Xeon).", "HSE06 single point, 6 runs (77 to 80 atoms): 17 to 34 s each on 16 vCPUs (Intel Xeon)."]}